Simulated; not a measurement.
{"title": "Ordered monolayers of R–C≡CH (R = butyl) on bare Ir(111)", "method": "Plane-wave PAW DFT in VASP 6.6.1, at 0 K with no vibrations. rev-vdW-DF2 relaxed the structures, and r²SCAN+rVV10, optB88-vdW and BEEF-vdW are single points on those. The three vdW-DFs use VASP's recommended PAW datasets at 500 eV, and r²SCAN+rVV10 harder ones at 600 eV. The single points have real-space projectors, a dipole correction and on a metal a finer mesh of k-points than the relaxations. Smearing is Gaussian, of 0.15 eV on a metal and otherwise 0.03, and energies are extrapolated to none. At each density, rigid molecules with extended chains were packed from random starts, the learned potential PET-MAD-S with D3 relaxed and varied the best of those, and DFT relaxed the lowest few. The free molecule is the lowest of up to four conformers, with its chain extended. Where a layer seemed to lie too high it had a further start, which was built from a like layer with another tail or on a like face, or came from a longer search on the potential.", "known_errors": "This kind of calculation missed our marks against measured monolayers, each of which was compared at its measured density, or else at the one with the lowest energy per molecule. For 33 layers the change of work function was off by 0.5 to 0.6 eV (69 to 87%, by the functional), mostly too negative, which is about as poor as guessing one value. Only 8 of those were measured from a clean face, and there rev-vdW-DF2 was off by 0.4 eV (56%). The tilts of 22 were off by 23° (109%), mostly too large. The thicknesses of 13 were off by 18%, and the densities of 18 by 19%, both mostly too small. The energies are unchecked. A second, harder search of 55 random layers found a packing over 0.1 eV lower for 3 of them, by up to 0.3 eV (16%). It moved their changes of work function, which depend strongly on the packing, by about 0.14 eV (12%) on average, and by up to 1.6 eV. Finer k-points moved 16 layers' energies by at most 0.02 eV (0.3% on average). The layer is a perfect crystal with at most three molecules in its cell, on a flat face. So small a cell can space the heads unevenly, which overstates a layer's crowding. A real layer has disordered chains, domains and pinholes, and may rebuild the face, as thiolates do on Cu, Ag and Au by binding adatoms. The search started from the stated form of the head, with acidic protons free to move, so another form may be lower. No barrier to forming the layer, or to its falling apart, was calculated. The energies leave out the entropy that a gas loses on binding, and any solvent, so they don't by themselves say which density forms. ", "face": {"name": "bare Ir(111)", "made": "The slab was cut from the bulk crystal, with 4 atomic layers. The lowest 2 are held at the bulk's places. It keeps the lattice constants of r²SCAN+rVV10, and was relaxed again in each layer's own cell."}, "molecule": {"formula": "C₆H₁₀", "smiles": "C#CCCCC", "R": "butyl"}, "equation": "R–C≡CH → RCC* + ½ H₂", "notation": "* marks what is on the face, and a negative energy is downhill from the clean face and the gas. A tilt is from the face's normal, and the thickness runs from the clean face's highest atom to each molecule's highest, both other than H, and is averaged over the cell's molecules. The change of work function is that of the vacuum level over the face, against that under the slab.", "layers": [{"molecules_per_nm²": 5.24, "area_per_molecule_Å²": 19.1, "molecules_in_the_cell": 1, "k_points": "10×10", "energy_of_the_equation_per_molecule_eV": {"rev-vdW-DF2": -1.72, "r²SCAN+rVV10": -1.93, "optB88-vdW": -1.66, "BEEF-vdW": -1.24}, "energy_per_area_in_rev-vdW-DF2_eV_per_nm²": -9.0, "change_of_work_function_eV": {"rev-vdW-DF2": -2.62, "r²SCAN+rVV10": -2.66, "optB88-vdW": -2.56, "BEEF-vdW": -2.46}, "work_function_of_the_clean_slab_eV": {"rev-vdW-DF2": 5.79, "r²SCAN+rVV10": 5.64, "optB88-vdW": 5.77, "BEEF-vdW": 5.72}, "tilt_of_each_tail_degrees": [12], "thickness_Å": 7.1, "gauche_bonds_within_the_cell's_tails": 0, "each_molecule's_bonds_to_the_face_Å": ["C–Ir 2.02, C–Ir 2.05, C–Ir 2.05, C–Ir 2.18"], "packings_relaxed_with_the_potential": 50, "DFT's_other_packings_above_it_eV_per_molecule": [0.01, 0.03]}, {"molecules_per_nm²": 4.49, "area_per_molecule_Å²": 22.3, "molecules_in_the_cell": 2, "k_points": "5×9", "energy_of_the_equation_per_molecule_eV": {"rev-vdW-DF2": -1.91, "r²SCAN+rVV10": -2.15, "optB88-vdW": -1.84, "BEEF-vdW": -1.36}, "energy_per_area_in_rev-vdW-DF2_eV_per_nm²": -8.6, "change_of_work_function_eV": {"rev-vdW-DF2": -1.9, "r²SCAN+rVV10": -1.89, "optB88-vdW": -1.86, "BEEF-vdW": -1.75}, "work_function_of_the_clean_slab_eV": {"rev-vdW-DF2": 5.79, "r²SCAN+rVV10": 5.64, "optB88-vdW": 5.77, "BEEF-vdW": 5.72}, "tilt_of_each_tail_degrees": [41, 40], "thickness_Å": 5.9, "gauche_bonds_within_the_cell's_tails": 0, "each_molecule's_bonds_to_the_face_Å": ["C–Ir 2.00, C–Ir 2.07, C–Ir 2.13, C–Ir 2.16, C–Ir 2.17", "C–Ir 1.93, C–Ir 2.16, C–Ir 2.19, C–Ir 2.20, C–Ir 2.25"], "packings_relaxed_with_the_potential": 80, "DFT's_other_packings_above_it_eV_per_molecule": [0.07, 0.17]}, {"molecules_per_nm²": 3.93, "area_per_molecule_Å²": 25.5, "molecules_in_the_cell": 1, "k_points": "9×9", "energy_of_the_equation_per_molecule_eV": {"rev-vdW-DF2": -1.94, "r²SCAN+rVV10": -2.21, "optB88-vdW": -1.86, "BEEF-vdW": -1.43}, "energy_per_area_in_rev-vdW-DF2_eV_per_nm²": -7.6, "change_of_work_function_eV": {"rev-vdW-DF2": -1.89, "r²SCAN+rVV10": -1.89, "optB88-vdW": -1.85, "BEEF-vdW": -1.75}, "work_function_of_the_clean_slab_eV": {"rev-vdW-DF2": 5.78, "r²SCAN+rVV10": 5.63, "optB88-vdW": 5.77, "BEEF-vdW": 5.72}, "tilt_of_each_tail_degrees": [48], "thickness_Å": 5.5, "gauche_bonds_within_the_cell's_tails": 0, "each_molecule's_bonds_to_the_face_Å": ["C–Ir 1.91, C–Ir 2.16, C–Ir 2.20, C–Ir 2.23, C–Ir 2.27"], "packings_relaxed_with_the_potential": 54, "DFT's_other_packings_above_it_eV_per_molecule": [0.03, 0.15]}], "between_the_densities": {"molecules_per_nm²_with_the_lowest_energy_per_molecule": {"rev-vdW-DF2": 3.93, "r²SCAN+rVV10": 3.93, "optB88-vdW": 3.93, "BEEF-vdW": 3.93}, "one_density_is_within_0.05_eV_of_the_lowest_in_every_method": true, "energy_of_each_added_molecule_eV": {"from 3.93 to 4.49 per nm²": {"rev-vdW-DF2": -1.7, "r²SCAN+rVV10": -1.7, "optB88-vdW": -1.7, "BEEF-vdW": -0.9}, "from 4.49 to 5.24 per nm²": {"rev-vdW-DF2": -0.6, "r²SCAN+rVV10": -0.6, "optB88-vdW": -0.5, "BEEF-vdW": -0.5}}, "note": "An added molecule's energy is a small difference between two layers, which magnifies their errors several times."}, "structure_of_one_layer": {"molecules_per_nm²": 4.49, "cell_Å": [[-9.488, -2.348, 0.0], [0.0, -4.695, 0.0], [0.0, 0.0, 36.0]], "atoms_Å": ["Ir -2.71 -3.13 1.00 held", "Ir -1.36 -3.91 3.21 held", "Ir -0.00 -4.69 5.39", "Ir -8.06 -3.13 7.73", "Ir 0.00 -3.13 1.00 held", "Ir -8.13 -6.26 3.21 held", "Ir -6.77 -2.33 5.41", "Ir -5.46 -3.14 7.63", "Ir -1.36 -0.78 1.00 held", "Ir 0.00 -1.57 3.21 held", "Ir -8.13 -4.68 5.43", "Ir -6.74 -5.44 7.58", "Ir -6.78 -5.48 1.00 held", "Ir -5.42 -1.57 3.21 held", "Ir -4.06 -2.33 5.41", "Ir -2.67 -3.16 7.65", "Ir -8.13 -3.13 1.00 held", "Ir -6.78 -3.91 3.21 held", "Ir -5.41 -4.69 5.41", "Ir -4.06 -5.45 8.14", "Ir -5.42 -3.13 1.00 held", "Ir -4.07 -3.91 3.21 held", "Ir -2.71 -4.71 5.46", "Ir -1.36 -0.84 7.68", "Ir -4.07 -5.48 1.00 held", "Ir -2.71 -1.57 3.21 held", "Ir -1.35 -2.35 5.45", "Ir 0.06 -3.14 7.71", "C -4.16 -2.60 9.06", "C -3.57 -3.82 9.49", "C -2.97 -4.16 10.82", "C -2.25 -3.02 11.54", "C -1.55 -3.55 12.80", "C -0.85 -2.47 13.63", "H -3.79 -4.54 11.46", "H -2.27 -5.01 10.68", "H -1.51 -2.56 10.86", "H -2.97 -2.23 11.81", "H -0.81 -4.32 12.50", "H -2.29 -4.07 13.43", "H -1.58 -1.73 14.01", "H -0.11 -1.92 13.03", "H -0.33 -2.91 14.49", "C -0.19 -0.21 9.09", "C 0.90 0.53 9.42", "C 1.64 1.03 10.61", "C 2.30 -0.06 11.46", "C 3.15 0.58 12.57", "C 3.80 -0.43 13.51", "H 2.41 1.74 10.27", "H 0.92 1.61 11.23", "H 1.54 -0.72 11.90", "H 2.94 -0.68 10.81", "H 2.52 1.28 13.14", "H 3.93 1.20 12.08", "H 4.44 -1.13 12.96", "H 3.03 -1.01 14.05", "H 4.42 0.08 14.27"]}, "run_times": ["rev-vdW-DF2 relaxation of a molecule in VASP, with the learned potential PET-MAD-S choosing the steps (16 atoms): 193 s on 32 vCPUs (AMD EPYC).", "single points of a molecule in VASP, in rev-vdW-DF2, optB88-vdW, BEEF-vdW (16 atoms): 269 s on 32 vCPUs (AMD EPYC).", "single points of a molecule in VASP, in r²SCAN+rVV10 (16 atoms): 218 s on 32 vCPUs (AMD EPYC).", "rev-vdW-DF2 relaxation of a molecule in VASP, with the learned potential PET-MAD-S choosing the steps (2 atoms): 160 s on 8 vCPUs (AMD EPYC).", "single points of a molecule in VASP, in rev-vdW-DF2, optB88-vdW, BEEF-vdW (2 atoms): 206 s on 8 vCPUs (AMD EPYC).", "single points of a molecule in VASP, in r²SCAN+rVV10 (2 atoms): 183 s on 8 vCPUs (AMD EPYC).", "search over packings with the learned potential PET-MAD-S and D3, 2 runs (27 to 31 atoms): 135 to 244 s each on 16 vCPUs (AMD EPYC, Intel Xeon).", "rev-vdW-DF2 relaxation in VASP, with the learned potential PET-MAD-S choosing the steps, 14 runs (12 to 31 atoms): 482 to 1,878 s each on 16 vCPUs (AMD EPYC, Intel Xeon).", "single points in VASP, in rev-vdW-DF2, optB88-vdW, BEEF-vdW, 7 runs (12 to 31 atoms): 1,038 to 2,884 s each on 16 vCPUs (AMD EPYC, Intel Xeon).", "single points in VASP, in r²SCAN+rVV10, 6 runs (12 to 58 atoms): 1,430 to 4,387 s each on 32 vCPUs (AMD EPYC, Intel Xeon).", "single points in VASP, in rev-vdW-DF2, with spin, 2 runs (27 to 31 atoms): 756 to 790 s each on 16 vCPUs (AMD EPYC).", "search over packings with the learned potential PET-MAD-S and D3 (58 atoms): 301 s on 32 vCPUs (AMD EPYC).", "rev-vdW-DF2 relaxation in VASP, with the learned potential PET-MAD-S choosing the steps, 4 runs (58 atoms): 1,186 to 1,557 s each on 32 vCPUs (AMD EPYC, Intel Xeon).", "single points in VASP, in rev-vdW-DF2, optB88-vdW, BEEF-vdW (58 atoms): 1,960 s on 32 vCPUs (Intel Xeon).", "single points in VASP, in rev-vdW-DF2, with spin (58 atoms): 913 s on 32 vCPUs (Intel Xeon)."]}